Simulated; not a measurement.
{"film": "amorphous Ga–Zn oxide (Ga:Zn = 2:1)", "defect": "one H in an oxygen vacancy", "series": "Single H atoms in oxygen vacancies in amorphous Ga–Zn oxide (Ga:Zn = 2:1), from site to site", "method": "Plane-wave PAW DFT in our DFT code, at the one k-point (¼, ¼, ¼) and at the film's own fixed lattice. r²SCAN found the structures, with the middle of a smooth cutoff at 330 eV in the searches and then at 540 eV. HSE06, DD-PBE0 and HISS are single points at those structures, at 510 eV. DD-PBE0 has 1/ε∞ = 0.313 of exact exchange, by the film's calculated ε∞, and HISS is a double range-separated hybrid. An even number of electrons was relaxed without spin, and then tested for a lower magnetic state in r²SCAN, but in the hybrids only at saddles with a narrow gap. \"HSE06, relaxed\" is no single point, but has each structure converged again in HSE06. At each charge DFT relaxed starting structures about the site, and for a full shell that stayed there a learned potential proposed more. The lowest form at the site was taken, which needn't be the lowest in the cell. Where hops were searched, it then settled, step by step, into any lower minimum that it reaches with its electrons kept, either over less than 0.2 eV or, if that minimum is no hop away, by a way no higher than its lowest hop. Values are for the settled form unless they say otherwise. Only forms with the H on metal were searched, and a hydroxyl beside trapped electrons may lie lower. Further electrons count as the defect's if a metal within 4.2 Å of the H has a good share of them, so their trap may be a new bond beside it. Some starts at −1 moved metals or an O by 1 to 3 Å to make room for one, and how fast such a form arises is unknown. The learned potential followed up only the first round of those starts, and only where that gave a new or lower form. A hop moves an O or H by over 1.5 Å to another site, or changes what an H is bonded to. It keeps any trapped electrons at every minimum and saddle on its way, and in r²SCAN has a barrier back of at least 0.15 eV. Its barrier is r²SCAN's highest saddle over the start, with no zero-point energy or correction for images. Where it has several, those within 0.1 eV of that one were tested too, and some lower ones, as where its prefactor is large. Its rate adds the waiting time over any of them that lengthens the wait by a quarter or more in some method. An untested one may still be the slowest. A rate is along that one way, and counts no time in any minimum but the start. A hop's end may fall further. A single hop may be undone, so these aren't the activation energies of diffusion. Climbing-image nudged elastic bands (NEBs) ran towards the likeliest neighbouring minima. A saddle was sought at each hump, and any that converged was relaxed down both sides, until saddles, or NEBs with no hump, joined the two ends, or a few rounds had run. The lowest hops found are given, with each sort of end in turn. Rates are from harmonic transition-state theory with quantum modes and no thermal expansion, times Skodje and Truhlar's tunnelling factor for a parabolic barrier. A prefactor is one saddle's rate divided by exp(−barrier/kT), so it includes the zero-point energy, which the barrier leaves out. Every method's rate has r²SCAN's prefactor, in which any other mode within 15 cm⁻¹ of zero counts as 15. The modes are the whole cell's, at the lower cutoff. Structures and charges are r²SCAN's. In, Ga and Zn count as bonded to O within 2.65, 2.35 and 2.5 Å, and to H within 2.45, 2.2 and 2.25. A bond to O is broken or made if it passes that by 0.15 Å on both sides. Coordinates are in Å from the O, the vacant site, the H or the middle of two H.", "film's_making": "The film is modelled by 8 cubic, periodic and stoichiometric cells of 168 atoms, with no surface and no hydrogen of their own. A learned potential cooled each from a melt, at 10 K/ps from 1,900 to 700 K, at no pressure. r²SCAN relaxed the cells to zero pressure, though a cube keeps a shear stress of about 1 GPa, and aged them: it put a vacancy (neutral, and +2) or a proton at each O, or a hydride beside each metal atom, relaxed, undid that and relaxed again, and kept any form that was over 0.04 eV lower with no O–O or metal–metal bond. A wider search can still find lower ones. A sputtered or ALD film isn't made so, and its structure may differ.", "known_errors": "At 34 sites r²SCAN's search was repeated with twice the effort and another seed. Of their 50 lowest barriers, 37 stayed within 0.05 eV. The rest moved by a median of 24%, and three several-fold, mostly as the defect began in another form. At the full cutoff and with opposite finite differences, 12 hops' r²SCAN prefactors moved by 0.08 of a decade (root mean square; 20%), but the harmonic approximation itself wasn't tested. Converged again in cells eight times as large, in r²SCAN at the lower cutoff, 61 barriers moved by 0.10 eV (root mean square; 12% of their mean), and most where the defect rearranges the film widely. Nine more had saddles whose filled level lay over r²SCAN's conduction edge or within 0.3 eV of it, and at least four of those ionised. Even with their electrons kept at the defect, the nine fell by 25% on average (17% in HSE06 at those structures), and two by over 75%. At the same structures, 31 r²SCAN barriers differed in VASP by 0.05 eV (root mean square; 6%). Against the RPA at the same structures, 36 barriers of defects with H were on average 12% lower in r²SCAN, and 7 to 8% in HSE06 and DD-PBE0, while HISS's scattered by 12%. For 24 of bare vacancies, the root mean square difference was 5% in HSE06 and DD-PBE0, 10% in r²SCAN and 14% in HISS.", "lab_check": "We found no measured barrier or rate that is known to be this defect's, so these values are unchecked. Models of films' anneals and transistors' drift that were built on like calculations have missed their tests against measurements.", "cell": {"atoms": "Ga48 Zn24 O96", "side_Å": 12.83, "film's_density_g/cm³": 5.08}, "site": "cell 1, site 114 (Ga3), an O that was chosen at random, apart from its cell's others", "charges": [{"charge": "+1", "start": {"vacant_O_site_in_the_perfect_film": {"its_metals_(and_how_many_O_each_has)": "Ga at 1.84 Å (4 O), Ga at 1.86 Å (5 O), Ga at 1.87 Å (4 O)", "Bader_charge_e": -1.32, "electron's_potential_energy_over_the_mean_at_O_eV": -0.38}, "hydrogen_is": "H on metal", "hydrogen": [{"nearest_O_Å": 2.497, "its_metals": "Ga at 1.64 Å (3 O), Ga at 1.87 Å (4 O)", "Bader_charge_e": -0.47}]}, "search": "36 relaxations at neighbouring places, 22 NEBs and 34 saddles", "hops": [{"hop": "from H on metal to a hydroxyl", "saddles_on_the_way": 1, "H_moves_Å": [2.46], "film's_change": {"furthest_move": "O by 0.62 Å", "move_over_0.5_Å": "1 O", "bonds_broken": "1 Ga–O"}, "saddle": {"its_unstable_mode_moves_most": "H", "hydrogen": [{"nearest_O_Å": 1.424, "next_O_Å": 2.77, "between_those_O_Å": 2.73, "nearest_O's_metals": "Ga at 1.86 Å (4 O), Ga at 1.87 Å (4 O)", "its_metals": "Ga at 1.86 Å (3 O), Ga at 1.88 Å (3 O)", "Bader_charge_e": -0.08}], "atoms_within_3.5_Å_of_the_moving_H_xyz": "H 0.00 0.00 0.00; O 0.53 0.51 -1.22; Ga -1.29 1.34 0.06; Ga 0.14 -0.67 1.75; Ga 2.35 0.89 -1.14; O 2.36 1.28 0.66; O -2.04 1.04 -1.64; Ga -0.61 0.51 -2.71; O 0.87 -2.64 -0.67; O 1.89 -1.35 1.75; O -0.46 2.91 0.53; O -1.02 -2.15 2.16; Zn -0.77 -2.74 -1.63; O 0.28 0.31 3.27; Zn 1.41 2.87 1.18; O -0.83 -1.31 -3.03; O -2.89 1.61 1.00; Ga -2.59 -1.98 1.19", "imaginary_wavenumber_cm⁻¹": 1234}, "end": {"hydrogen_is": "a hydroxyl", "hydrogen": [{"nearest_O_Å": 0.983, "next_O_Å": 1.94, "between_those_O_Å": 2.9, "nearest_O's_metals": "Ga at 1.91 Å (4 O), Ga at 1.94 Å (5 O)", "Bader_charge_e": 0.61}], "trapped_electrons": {"of_the_highest_filled_level": "Ga with 3 O has 11% (and gains 0.63 e), Ga with 3 O has 10% (and gains 0.63 e)", "closest_of_those_metals": "Ga–Ga at 2.61 Å, against 3.39 in the perfect film"}}, "end_over_the_start_eV": {"r²SCAN": -0.28, "HSE06": -0.34, "DD-PBE0": -0.3, "HISS": -0.24, "HSE06, relaxed": -0.34}, "barrier_eV": {"r²SCAN": 1.09, "HSE06": 1.1, "DD-PBE0": 1.15, "HISS": 1.23, "HSE06, relaxed": 1.1}, "barrier's_range_across_methods": {"eV": 0.14, "percent_of_their_mean": 13}, "zero-point_change_eV": -0.07, "rates": {"100 °C": {"prefactor_THz": 790.0, "log10_of_the_rate_per_second": {"r²SCAN": 0.2, "HSE06": 0.1, "DD-PBE0": -0.7, "HISS": -1.7, "HSE06, relaxed": 0.1}, "range_in_decades": 1.9, "H's_rate_over_D's": 3.6}, "250 °C": {"prefactor_THz": 290.0, "log10_of_the_rate_per_second": {"r²SCAN": 4.0, "HSE06": 3.9, "DD-PBE0": 3.4, "HISS": 2.6, "HSE06, relaxed": 3.9}, "range_in_decades": 1.4, "H's_rate_over_D's": 2.2}, "400 °C": {"prefactor_THz": 200.0, "log10_of_the_rate_per_second": {"r²SCAN": 6.2, "HSE06": 6.1, "DD-PBE0": 5.7, "HISS": 5.1, "HSE06, relaxed": 6.1}, "range_in_decades": 1.1, "H's_rate_over_D's": 1.8}}}, {"hop": "from H on metal to a hydroxyl", "saddles_on_the_way": 2, "H_moves_Å": [2.32], "film's_change": {"furthest_move": "Ga by 1.00 Å", "move_over_0.5_Å": "2 Ga", "bonds_broken": "1 Ga–O", "bonds_made": "1 Ga–O"}, "saddle": {"its_unstable_mode_moves_most": "H", "hydrogen": [{"nearest_O_Å": 1.457, "its_metals": "Ga at 1.90 Å (3 O), Ga at 2.02 Å (4 O)", "Bader_charge_e": -0.06}], "atoms_within_3.5_Å_of_the_moving_H_xyz": "H 0.00 0.00 0.00; O 0.76 0.09 1.24; Ga -1.22 -1.32 -0.59; Ga -0.41 1.17 -1.59; Ga 1.30 -1.59 1.00; O -0.26 -2.52 0.56; O -2.48 -0.74 0.72; O -2.08 1.63 -0.63; Ga -2.47 1.13 1.10; Zn -0.20 0.35 2.94; O 0.33 2.79 -1.03; O 1.18 0.58 -2.70; O -1.12 1.86 2.13; O 2.98 -1.65 0.37", "imaginary_wavenumber_cm⁻¹": 1218}, "end": {"hydrogen_is": "a hydroxyl", "hydrogen": [{"nearest_O_Å": 0.979, "next_O_Å": 1.89, "between_those_O_Å": 2.59, "nearest_O's_metals": "Ga at 1.84 Å (4 O), Zn at 2.16 Å (4 O)", "Bader_charge_e": 0.62}], "trapped_electrons": {"of_the_highest_filled_level": "Ga with 3 O has 24% (and gains 0.74 e), Ga with 4 O has 15% (and gains 0.48 e)", "closest_of_those_metals": "Ga–Ga at 2.54 Å, against 3.36 in the perfect film"}}, "end_over_the_start_eV": {"r²SCAN": 0.15, "HSE06": 0.08, "DD-PBE0": 0.13, "HISS": 0.26, "HSE06, relaxed": 0.08}, "barrier_eV": {"r²SCAN": 1.4, "HSE06": 1.42, "DD-PBE0": 1.52, "HISS": 1.72, "HSE06, relaxed": 1.42}, "barrier's_range_across_methods": {"eV": 0.32, "percent_of_their_mean": 22}, "zero-point_change_eV": -0.08, "rates": {"100 °C": {"prefactor_THz": 250.0, "log10_of_the_rate_per_second": {"r²SCAN": -4.4, "HSE06": -4.8, "DD-PBE0": -6.1, "HISS": -8.8, "HSE06, relaxed": -4.8}, "range_in_decades": 4.4, "H's_rate_over_D's": 3.3}, "250 °C": {"prefactor_THz": 88.0, "log10_of_the_rate_per_second": {"r²SCAN": 0.5, "HSE06": 0.3, "DD-PBE0": -0.7, "HISS": -2.6, "HSE06, relaxed": 0.2}, "range_in_decades": 3.1, "H's_rate_over_D's": 2.1}, "400 °C": {"prefactor_THz": 59.0, "log10_of_the_rate_per_second": {"r²SCAN": 3.3, "HSE06": 3.1, "DD-PBE0": 2.4, "HISS": 0.9, "HSE06, relaxed": 3.1}, "range_in_decades": 2.4, "H's_rate_over_D's": 1.8}}}, {"hop": "H moves among the metals", "saddles_on_the_way": 1, "H_moves_Å": [3.68], "film's_change": {"furthest_move": "O by 1.00 Å", "move_over_0.5_Å": "1 O and 1 Ga", "bonds_broken": "1 Zn–O"}, "saddle": {"its_unstable_mode_moves_most": "H", "hydrogen": [{"nearest_O_Å": 2.25, "its_metals": "Ga at 1.60 Å (4 O), Zn at 2.13 Å (4 O)", "Bader_charge_e": -0.42}], "atoms_within_3.5_Å_of_the_moving_H_xyz": "H 0.00 0.00 0.00; Ga 1.49 -0.50 -0.29; Zn 0.44 1.14 1.74; O -2.13 -0.09 -0.71; O 1.94 1.11 0.48; O 0.30 -2.06 -1.03; Ga -1.25 -1.40 -1.73; Ga -1.83 1.78 -0.27; O -0.53 2.55 0.78; O -1.15 0.30 2.45; Ga 0.51 -3.16 0.47; O 2.12 -2.31 0.85; O -1.39 2.23 -2.04; Ga -1.44 -1.46 2.65; O 3.15 -0.76 -1.08", "imaginary_wavenumber_cm⁻¹": 389}, "end": {"hydrogen_is": "H on metal", "hydrogen": [{"nearest_O_Å": 2.544, "its_metals": "Ga at 1.62 Å (3 O), Zn at 1.75 Å (3 O)", "Bader_charge_e": -0.44}]}, "end_over_the_start_eV": {"r²SCAN": 1.41, "HSE06": 1.44, "DD-PBE0": 1.48, "HISS": 1.57, "HSE06, relaxed": 1.4}, "barrier_eV": {"r²SCAN": 2.44, "HSE06": 2.47, "DD-PBE0": 2.52, "HISS": 2.71, "HSE06, relaxed": 2.47}, "barrier's_range_across_methods": {"eV": 0.27, "percent_of_their_mean": 11}, "zero-point_change_eV": -0.03, "rates": {"100 °C": {"prefactor_THz": 16.0, "log10_of_the_rate_per_second": {"r²SCAN": -19.7, "HSE06": -20.2, "DD-PBE0": -20.9, "HISS": -23.4, "HSE06, relaxed": -20.2}, "range_in_decades": 3.7, "H's_rate_over_D's": 1.2}, "250 °C": {"prefactor_THz": 15.0, "log10_of_the_rate_per_second": {"r²SCAN": -10.3, "HSE06": -10.6, "DD-PBE0": -11.1, "HISS": -12.9, "HSE06, relaxed": -10.6}, "range_in_decades": 2.6, "H's_rate_over_D's": 1.3}, "400 °C": {"prefactor_THz": 14.0, "log10_of_the_rate_per_second": {"r²SCAN": -5.1, "HSE06": -5.3, "DD-PBE0": -5.7, "HISS": -7.1, "HSE06, relaxed": -5.3}, "range_in_decades": 2.0, "H's_rate_over_D's": 1.3}}}]}], "note_on_the_runs": "A run of rough relaxations has up to four, with the time of all and the steps of the longest.", "run_times": ["rough r²SCAN relaxations of a search, in our DFT code, 9 runs (168 atoms): 471 to 1,139 s each on 4 vCPUs (AMD EPYC, Intel Xeon).", "rough r²SCAN bands, with their saddles and descents, in our DFT code, 22 runs (168 atoms): 493 to 7,668 s each on 4 vCPUs (AMD EPYC, Intel Xeon).", "r²SCAN saddle search and single point, in our DFT code, 3 runs (168 atoms): 311 to 399 s each on 8 vCPUs (Intel Xeon).", "single points in HSE06, DD-PBE0, HISS, with the search for lower states, in our DFT code, 6 runs (168 atoms): 45 to 83 s each on one H100.", "HSE06 saddle search and single point, in our DFT code, 3 runs (168 atoms): 26 to 38 s each on one H100.", "r²SCAN relaxation and single point, in our DFT code, 3 runs (168 atoms): 192 to 345 s each on 8 vCPUs (AMD EPYC, Intel Xeon).", "HSE06 relaxation and single point, in our DFT code, 3 runs (168 atoms): 35 to 41 s each on one H100.", "the whole cell's rough r²SCAN force constants, by finite differences, in our DFT code, 4 runs (168 atoms): 163 to 182 s each on one H100."]}